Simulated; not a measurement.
{"formula": "CoAl2S4", "space_group": "Fd-3m", "property": "orbital make-up of the electronic states", "method": {"name": "r²SCAN, with Löwdin's projections of the states", "program": "our DFT code", "known_error": "In our tests on 61 crystals, our DFT code and VASP agreed within 0.05 eV on a centre and 1 point on a share nine times in ten, but another choice of orbitals often changes a share by 10 to 60% of itself, and typically moves a centre by 0.1 eV, or by 0.3 for an early metal's d and 0.7 for a metal's p."}, "notes": ["Our DFT code projects the states on free atoms' orbitals, made orthogonal by Löwdin's method, and our own script averages over energy, so counts and shares are approximate.", "A shell's centre is the mean energy of the middle 80% of its filled states, over all its element's atoms, and its marks are the means around their 10% and 90% points. Its count includes its share of the bonds, so a formally empty shell has one too.", "Energies are from the valence-band top, and states are counted down to −12 eV, or −17 for Al 3p and S 3p. A shell may have gaps between its marks, so its centre is a mean and needn't be a level. Weight in a distant band can pull a mark far out, and the centre too.", "The shares of the highest filled and the lowest empty state are means over any states that are degenerate with them. Those within 0.3 eV can differ, since a flatter band nearby can outweigh that state.", "The rest of the states lies in shells that aren't named, such as most elements' outer s, or in no orbital, as between the atoms. Most metals' empty p shells aren't projected on, so their neighbours' counts and shares take in part of that weight.", "The remaining notes are on the crystal's structure and ground state.", "r²SCAN can choose the wrong magnetic order, or give one to a crystal that really has none."], "caution": "The crystal's structure or ground state is in some doubt; see the notes after the results.", "values": {"filled_shells": {"Co 3d": {"electrons_per_atom": 7.4, "centre_eV": -2.38, "lower_mark_eV": -4.5, "upper_mark_eV": -0.5}, "Al 3p": {"electrons_per_atom": 1.7, "centre_eV": null, "lower_mark_eV": null, "upper_mark_eV": -1.9}, "S 3p": {"electrons_per_atom": 4.8, "centre_eV": -3.04, "lower_mark_eV": -5.8, "upper_mark_eV": -0.9}}, "shares_within_0.3_eV_of_the_valence_band_top_percent": {"S 3p": 48, "Co 3d": 46, "Al 3p": 3, "the rest": 3}, "shares_within_0.3_eV_of_the_conduction_band_bottom_percent": {"Co 3d": 71, "S 3p": 13, "Al 3p": 2, "the rest": 14}, "shares_of_the_highest_filled_state_percent": {"S 3p": 69, "Co 3d": 25, "Al 3p": 4, "the rest": 2}, "shares_of_the_lowest_empty_state_percent": {"Co 3d": 58, "S 3p": 15, "the rest": 27}}, "structure": {"origin_choice": 2, "cell": {"a": 9.968}, "sites": [["Co", "8a", 0.125, 0.125, 0.125], ["Al", "16d", 0.5, 0.5, 0.5], ["S", "32e", 0.2582, 0.2582, 0.2582]], "relaxed_in": "r²SCAN", "starting_structure": "a guess, made by putting other elements into another crystal's structure, and relaxing or resizing it with learned potentials"}, "ground_state": {"method": "r²SCAN", "program": "our DFT code", "energy_above_hull_meV_per_atom": 0, "magnetic_order": "antiferromagnetic"}, "notes_on_the_results": {"notes": ["Part of Al 3p lies far down, among the s bands, which pull its lower mark down to −13.5 eV, and can pull its centre too, which comes out at −7.12 eV, so neither is given as a value.", "The remaining notes are on the crystal's structure and ground state.", "Without a U, the gap in r²SCAN of a compound with moments on an open d shell can be several times too narrow."]}, "run_times": {"this_property": ["Our DFT code, r²SCAN single point with density of states (28 atoms, 48 k-points, 384-point k-mesh for the density of states, spin-polarised): 93 s on 16 vCPUs (AMD EPYC)."]}}